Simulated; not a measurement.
{"property": "nucleation of a metal on a surface: a small cluster, flat against heaped", "metal": "Sb", "atoms": 2, "substrate": "bare monoclinic HfO₂(-111)", "series": ["Sb clusters on bare monoclinic HfO₂(-111), by the number of atoms", "Clusters of 2 atoms on bare monoclinic HfO₂(-111), by the metal", "Clusters of 2 Sb atoms, by the substrate"], "slab": "The slab was cut from the bulk crystal, with 3 trilayers, of which the lowest is held. Its back is bare and relaxed. Its cell has 108 atoms.", "method": "Plane-wave PAW DFT, with a dipole correction, a 2×2 k-mesh and 0.03 eV of Gaussian smearing, from which the energies are extrapolated to none. r²SCAN+rVV10 (cutoff 570 eV) chose the structures. PBEsol (510 eV) and rev-vdW-DF2 (510 eV) relaxed those again wherever they give a value, with no wider search. All are on r²SCAN+rVV10's lattice. HSE06+D3(BJ) (510 eV) gives single points on r²SCAN+rVV10's structures. In the DFT code each final energy had a search for lower electronic states with collinear spins, which doesn't try every magnetic order. There is no spin–orbit, zero-point or thermal term, and no vibrations were calculated. The free atom is in each method's lowest state, which needn't be the real atom's.", "search": "The learned potentials PET-MAD-S v1.6.0 and PET-OMat-S v1.0.0 (with D3) and a third one relaxed 350 random, grown and altered starts, and any that split or came within 4.3 Å of its periodic image was dropped. r²SCAN+rVV10 at 450 eV on a 1×1 k-mesh shifted off Γ began to relax 19 of their low structures, and went on with 7, of which 3 had the full settings. A potential also chose some of the relaxations' steps, but every structure here ends on DFT's own forces (at most 0.06 eV/Å, or 0.08 in the other relaxed methods). In PBEsol the lone adatom is a lower one, at another site or spin than the one that is printed, from a separate search for its diffusion in the same cell. The clusters had no such search, so that is left out of the agreement on the binding's sign.", "definitions": "A cluster is heaped if an atom sits on top of others, or stands over 1.2 Å above one and clearly further from the slab, so an upright one counts. Any other is called flat, and can be tilted, puckered or even three-dimensional. Either may be a saddle. One under which a bond of the slab has parted counts apart, as reacted. Reactions, alloying and defects weren't searched for. But for their difference, the energies are of the lower of flat and heaped, and a positive binding is a gain.", "known_errors": "This method missed our own marks against measurements. In r²SCAN+rVV10, dimers' binding on metals had a median error of 47% (0.09 eV; always guessing the measured median gives 34%), too strong in 6 of 14, with the right sign in 10 of 11 changes over 0.1 eV. Lone atoms' binding, nearly all on metals, had a median error of 26% (0.53 eV; always guessing the measured median gives 15%), too strong in 21 of 26, with the right sign in 48 of 62 changes over 0.1 eV. Whether the flat cluster of six is the lower gave the observed wetting in 50 of 59 pairs, and wrongly said 'wets' in 9 and 'does not wet' in 0, while guessing that metals alone are wetted gets 50. No nitride, silica or passivated face was among these. A search of twice the effort from another seed, on 25 random pairs of this sort, ended over 0.1 eV lower for 8 of 129 structures and as much higher for 1 (by at most 1.2 eV, or 11% of that one's binding against free atoms). It found 6 forms that the first hadn't, and missed 3. With a denser mesh (and a metal one layer thicker) or a wider sheet, the binding per atom of 12 clusters of four against free atoms moved by at most 0.09 eV (2%). Heaped less flat moved by at most 0.11 eV (10% of its mean size), but for one case whose new search missed the lowest heap, by 2.0 eV.", "energies_eV": {"heaped less flat, for the whole cluster (positive if flat is lower)": {"r²SCAN+rVV10": 0.93, "PBEsol": 0.81, "rev-vdW-DF2": 0.77, "HSE06+D3(BJ)": 0.99}, "binding per atom, against lone adatoms": {"r²SCAN+rVV10": 0.92, "PBEsol": 0.98, "rev-vdW-DF2": 1.0, "HSE06+D3(BJ)": 0.9}, "binding of the last atom, against a lone adatom": {"r²SCAN+rVV10": 1.84, "PBEsol": 1.95, "rev-vdW-DF2": 2.01, "HSE06+D3(BJ)": 1.8}, "binding per atom, against free atoms": {"r²SCAN+rVV10": 2.14, "PBEsol": 2.32, "rev-vdW-DF2": 2.25, "HSE06+D3(BJ)": 2.28}}, "agreement_on_the_sign": {"heaped less flat, for the whole cluster (positive if flat is lower)": "all 4 methods agree", "binding per atom, against lone adatoms": "all 3 methods agree"}, "changes_of_form": ["Of the heaped structures that r²SCAN+rVV10 followed, 3 became flat. So the one that is given may be barely stable, or a saddle."], "structures_in_r²SCAN+rVV10": {"surface_cell_ang": [[11.87, 0.0], [-4.94, 11.03]], "flat": {"shape": "a line", "raised_atoms": 0, "distances_between_neighbours_ang": [2.6], "each_atom's_nearest_in_the_slab_ang": ["O 2.08", "Hf 3.07, O 3.32, O 3.44, O 3.50"], "heights_over_the_clean_slab's_highest_atom_but_H_ang": [1.84, 1.63], "largest_move_of_a_slab_atom_but_H_ang": 0.38, "bader_charge_e": 0.11, "atoms'_Hirshfeld_moments_muB": [0.0, 0.0], "moment_of_the_cell_muB": 0.0, "highest_filled_and_lowest_empty_level_on_the_mesh_from_the_vacuum_eV": [-5.43, -3.68], "binding_within_the_cluster_lifted_off_and_frozen_eV": 2.72, "binding_of_that_frozen_cluster_to_the_slab_eV": 1.57, "distance_to_its_periodic_image_ang": 9.5, "atoms_from_its_middle_ang": ["Sb -0.45 1.22 0.10", "Sb 0.45 -1.22 -0.10"], "nearest_slab_atoms_ang": ["O -0.19 2.23 -1.70", "Hf 0.87 -1.89 -3.07", "O -1.09 -2.43 -2.79"]}, "heaped": {"shape": "a line", "raised_atoms": 1, "distances_between_neighbours_ang": [2.49], "each_atom's_nearest_in_the_slab_ang": ["O 3.95", "O 2.58"], "heights_over_the_clean_slab's_highest_atom_but_H_ang": [3.28, 1.61], "largest_move_of_a_slab_atom_but_H_ang": 0.21, "bader_charge_e": 0.03, "atoms'_Hirshfeld_moments_muB": [0.0, 0.0], "moment_of_the_cell_muB": 0.0, "highest_filled_and_lowest_empty_level_on_the_mesh_from_the_vacuum_eV": [-5.43, -3.82], "binding_within_the_cluster_lifted_off_and_frozen_eV": 2.82, "binding_of_that_frozen_cluster_to_the_slab_eV": 0.54, "distance_to_its_periodic_image_ang": 10.5, "atoms_from_its_middle_ang": ["Sb 0.63 -0.68 0.83", "Sb -0.63 0.68 -0.83"], "nearest_slab_atoms_ang": ["O -1.95 -0.86 -2.43", "O 1.62 1.74 -3.07", "O -2.30 1.58 -3.59", "Hf -0.32 2.14 -3.85"]}}, "states_in_HSE06+D3(BJ)": {"flat": {"moment_of_the_cell_muB": 0.0, "highest_filled_and_lowest_empty_level_on_the_mesh_from_the_vacuum_eV": [-5.71, -3.39]}, "heaped": {"moment_of_the_cell_muB": 0.0, "highest_filled_and_lowest_empty_level_on_the_mesh_from_the_vacuum_eV": [-5.64, -3.55]}, "clean slab": {"band_edges_from_the_vacuum_on_a_2x2_mesh_through_Gamma_eV": [-7.52, -1.91]}, "D3's_part_of_heaped_less_flat_which_can_jump_with_coordination_eV": 0.23}, "lone_adatom": {"binding_against_the_free_atom_eV": {"r²SCAN+rVV10": 1.22, "PBEsol": 1.34, "rev-vdW-DF2": 1.24, "HSE06+D3(BJ)": 1.38}, "in_r²SCAN+rVV10": {"each_atom's_nearest_in_the_slab_ang": ["O 2.10"], "heights_over_the_clean_slab's_highest_atom_but_H_ang": [1.32], "largest_move_of_a_slab_atom_but_H_ang": 0.4, "bader_charge_e": 0.13, "atoms'_Hirshfeld_moments_muB": [0.8], "moment_of_the_cell_muB": 1.0, "highest_filled_and_lowest_empty_level_on_the_mesh_from_the_vacuum_eV": [-4.77, -3.57]}}, "free_atom's_unpaired_electrons": {"r²SCAN+rVV10": 3.0, "PBEsol": 3.0, "rev-vdW-DF2": 3.0, "HSE06+D3(BJ)": 3.0}, "clean_slab_in_r²SCAN+rVV10": {"band_edges_from_the_vacuum_on_a_2x2_mesh_through_Gamma_eV": [-6.84, -2.35]}, "run_times": ["relaxations with a learned potential, and not DFT, 6 runs (109 to 110 atoms): 1 to 17 s each on one shared H100.", "search for a cluster's structures on the learned potential PET-MAD-S v1.6.0, 2 runs (109 to 110 atoms): 247 to 653 s each on 8 vCPUs (Intel Xeon).", "search for a cluster's structures on the learned potential PET-OMat-S v1.0.0, 2 runs (109 to 110 atoms): 161 to 412 s each on 8 vCPUs (Intel Xeon).", "r²SCAN+rVV10 points of a first look at a cluster, in the DFT code, 13 runs (109 to 110 atoms): 200 to 981 s each on 8 vCPUs (AMD EPYC, Intel Xeon).", "r²SCAN+rVV10 points of a first look at a cluster (first steps chosen on PET-MAD-S v1.6.0, corrected to them), in the DFT code, 8 runs (109 to 110 atoms): 217 to 1,768 s each on 8 vCPUs (AMD EPYC, Intel Xeon).", "r²SCAN+rVV10 points of a first look at a cluster (first steps chosen on PET-OMat-S v1.0.0, corrected to them), in the DFT code, 7 runs (109 to 110 atoms): 163 to 1,186 s each on 8 vCPUs (AMD EPYC, Intel Xeon).", "r²SCAN+rVV10 points that relax a cluster, in the DFT code, 6 runs (109 to 110 atoms): 41 to 198 s each on 8 vCPUs (AMD EPYC).", "r²SCAN+rVV10 points that relax a cluster (first steps chosen on PET-MAD-S v1.6.0, corrected to them), in the DFT code, 2 runs (110 atoms): 103 to 574 s each on 8 vCPUs (AMD EPYC).", "r²SCAN+rVV10 points that relax a cluster (first steps chosen on PET-OMat-S v1.0.0, corrected to them), in the DFT code, 3 runs (109 to 110 atoms): 253 to 2,250 s each on 8 vCPUs (AMD EPYC, Intel Xeon).", "r²SCAN+rVV10 points that relax a cluster, with the search for lower states, in the DFT code, 5 runs (109 to 110 atoms): 768 to 5,579 s each on 16 vCPUs (AMD EPYC, AMD EPYC 9755, Intel Xeon).", "PBEsol points that relax a cluster, with the search for lower states, in the DFT code, 3 runs (109 to 110 atoms): 285 to 675 s each on 16 vCPUs (AMD EPYC).", "rev-vdW-DF2 points that relax a cluster, with the search for lower states, in the DFT code, 3 runs (109 to 110 atoms): 305 to 404 s each on 16 vCPUs (AMD EPYC).", "HSE06+D3(BJ) single point of a cluster on its slab, with the search for lower states, in the DFT code, 3 runs (109 to 110 atoms): 5,423 to 7,157 s each on 32 vCPUs (AMD EPYC 9755, Intel Xeon).", "r²SCAN+rVV10 single points of a cluster lifted off its slab, with the search for lower states, in the DFT code, 2 runs (2 atoms): 128 to 166 s each on 8 vCPUs (AMD EPYC 9755, Intel Xeon).", "r²SCAN+rVV10 relaxation of a clean slab (108 atoms): 353 s on 16 vCPUs (AMD EPYC).", "test of whether clusters break a slab's bonds, on the learned potential PET-MAD-S v1.6.0 (112 atoms): 310 s on 4 vCPUs (AMD EPYC).", "test of whether clusters break a slab's bonds, on the learned potential PET-OMat-S v1.0.0 (112 atoms): 175 s on 4 vCPUs (AMD EPYC).", "drawing of a cluster's random starts, 14 runs (109 to 114 atoms): 1 to 4 s each on 4 vCPUs (AMD EPYC, Intel Xeon).", "PBEsol relaxation of a clean slab, 2 runs (108 atoms): 50 to 159 s each on 16 vCPUs (AMD EPYC).", "rev-vdW-DF2 relaxation of a clean slab, 2 runs (108 atoms): 60 to 187 s each on 16 vCPUs (AMD EPYC).", "r²SCAN+rVV10 single point of a clean slab, with the search for lower states, in the DFT code (108 atoms): 292 s on 16 vCPUs (AMD EPYC).", "r²SCAN+rVV10 states of a free atom in the DFT code (1 atoms): 58 s on 8 vCPUs (AMD EPYC).", "r²SCAN+rVV10 single point of a clean slab, for its band edges, in the DFT code (108 atoms): 10 s on one H200.", "PBEsol single point of a clean slab, with the search for lower states, in the DFT code (108 atoms): 125 s on 16 vCPUs (AMD EPYC).", "PBEsol states of a free atom in the DFT code (1 atoms): 46 s on 8 vCPUs (Intel Xeon).", "rev-vdW-DF2 single point of a clean slab, with the search for lower states, in the DFT code (108 atoms): 132 s on 16 vCPUs (AMD EPYC).", "rev-vdW-DF2 states of a free atom in the DFT code (1 atoms): 109 s on 8 vCPUs (Intel Xeon).", "HSE06+D3(BJ) single point of a clean slab, with the search for lower states, in the DFT code (108 atoms): 84 s on one H200.", "HSE06+D3(BJ) states of a free atom in the DFT code (1 atoms): 38 s on 8 vCPUs (Intel Xeon).", "HSE06+D3(BJ) single point of a clean slab, for its band edges, in the DFT code (108 atoms): 15 s on one H200."]}